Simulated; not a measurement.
{"reaction": "Mo(CH2CHCH2)Cp(CO)2 + HI → MoCpI(CO)2 + CH3CHCH2", "what": "Protolysis in the gas: the I of HI takes the place of CH2CHCH2 on Mo, and that leaves with its H.", "abbreviations": {"Cp": "cyclopentadienyl, C5H5", "CH2CHCH2": "allyl"}, "about": "One reaction of two uncharged molecules in the gas. The first is a precursor for atomic layer or chemical vapour deposition, a fragment of one or the product of its earlier exchanges, and the other a co-reactant, etchant, by-product or radical that it may meet. Such reactions run where doses overlap, and are only analogues of those on a surface. The reaction was listed by rule, so the same pair may react faster in another way, and its molecules may never have been made. Each is taken as a monomer, though some, such as BH3 and many of Al's, dimerise. Formulas show which atoms are joined, and no multiple bonds.", "method": {"program": "PySCF 2.15.1, in Gaussian basis sets with density fitting. Elements beyond Kr have scalar-relativistic core potentials, and lighter ones no relativity.", "search": "The learned potential OrbMol-v2 searched each molecule's shapes, conformers and spins. It sought the path from random guesses with the bonds half made, and by drawing the free molecules together, and followed each saddle down on both sides. Isomers of one complex are taken to interconvert freely.", "structures": "The lowest few forms of each molecule and the lowest path's saddles were relaxed in ωB97X-D3(BJ), in def2-TZVP with def2-SVP on C and H. So were that path's intermediates, and the reactants' complex and the deepest one where the potential binds them by over 34 kJ/mol, in one whole spin. That functional also gave the harmonic vibrations (by finite differences), the dipoles, the Mayer bond orders and the Hirshfeld charges, whose free atoms are spherical, spin-restricted Hartree–Fock ones.", "energies": "Single points on those structures in def2-TZVPD, with no counterpoise correction. ωB97M-V is the main method, and each molecule has the spin that is lowest in it. Open shells are unrestricted, and so is a singlet saddle, pair's complex or molecule with a partly filled d shell, where ωB97X-D3(BJ) finds that lower. Those states were tested for stability only in that functional, from which the others start. The d⁰ molecules of Cr, Ru and Os were tested too, unless a doubt says otherwise, but are taken as open shells only where all four functionals prefer that by 8 kJ/mol or more, since exact exchange favours it. Other singlet molecules are restricted and untested. r²SCAN has no exact exchange, and usually puts barriers too low. Spin–orbit coupling is left out, but for the levels of free O, OH and halogen atoms, which are from separate first-order PBE0 runs in our DFT code.", "thermal_terms": "Ideal gases at 1 bar, of rigid rotors with unscaled harmonic vibrations, each in one conformer. The entropy of modes under about 100 cm⁻¹ is damped by Grimme's formula. All the methods share these terms."}, "known_errors": ["Against measurements on small molecules, ωB97M-V missed three of our five marks. Its reaction enthalpies are off by 7 kJ/mol on average (8%) in 27 cases with no transition metal, which passed, and by 20 (24%) in 14 with one, which missed. Its 16 rates of abstraction are off threefold on average, which passed. Its 12 other rates are off twentyfold, and their changes between like cases by 106%, which missed. The worst are its only two of transition metals: Ti(NMe2)4 with NH3 is ten million times too slow, for no known reason, and Fe(CO)4 with H2, which changes spin, 20,000 times too fast. Its 20 activation energies are off by 7 kJ/mol (42%), which missed. In that order CCSD(T), which lacks that Ti case, is off by 6%, 16%, elevenfold, eightfold and 21%. Four more cases have no calculated rate. Nearly all the rates are of silanes and germanes, and none is of Mo, W, Ru, Rh or Ir, nor of an exchange between centres, a silylation, an addition to an oxo or a transfer of O.", "In 47 random cases with a rate, most of them small, a separate search from other random starts gave one over ten times higher in 1 (2%), by 300,000 times, and over ten times lower in 2.", "DFT refines only the potential's lowest saddle for a stage, unless that fails. "], "molecules": {"Mo(CH2CHCH2)Cp(CO)2": {"spin": "singlet", "reacting_bonds": ["Mo–C 2.20 Å, order 0.59; summed over that group's 3 donor atoms, 1.98"], "charges_e": ["Mo +0.38"], "dipole_D": 3.95, "symmetry_number": 1}, "HI": {"spin": "singlet", "reacting_bonds": ["H–I 1.61 Å, order 0.99"], "dipole_D": 0.51, "symmetry_number": 1}, "MoCpI(CO)2": {"spin": "singlet", "other_spins_over_it_kJ_mol": {"triplet": {"ωB97M-V": 4.1, "PW6B95-D3(BJ)": 10.0, "PBE0-D3(BJ)": 4.8, "r²SCAN-D4": 3.7}}, "reacting_bonds": ["Mo–I 2.61 Å, order 1.13"], "charges_e": ["Mo +0.35"], "dipole_D": 4.91, "symmetry_number": 1}, "CH3CHCH2": {"spin": "singlet", "reacting_bonds": ["H–C 1.10 Å, order 0.96"], "dipole_D": 0.39, "symmetry_number": 1}}, "reaction_enthalpy_at_298_K_kJ_mol": {"ωB97M-V": -5.2, "PW6B95-D3(BJ)": -6.5, "PBE0-D3(BJ)": 1.3, "r²SCAN-D4": 0.1, "range": "7.8 kJ/mol, of values near zero", "signs": "too near zero to tell"}, "of_which_zero_point_kJ_mol": 6.8, "reaction_entropy_at_298_K_J_mol_K": 54.1, "ωB97M-V_reaction_free_energy_at_1_bar_kJ_mol": {"100 °C": -25.1, "200 °C": -29.9, "300 °C": -34.4, "400 °C": -38.7}, "paths": [{"whole_spin": "singlet", "tries": 224, "path": "The lowest found, which DFT didn't confirm whole, so it has no rate. A lower one may exist.", "stages": [{"saddle_between": "the reactants' complex and an intermediate that of the reacting bonds has only the old Mo–C and the new H–C, by descents in DFT", "imaginary_mode_cm-1": "1136i", "enthalpy_over_the_free_reactants_at_298_K_kJ_mol": {"ωB97M-V": 55.6, "PW6B95-D3(BJ)": 50.3, "PBE0-D3(BJ)": 40.5, "r²SCAN-D4": 41.5, "range": "15.1 kJ/mol, 32% of their mean size", "signs": "agree"}, "of_which_zero_point_kJ_mol": 1.1, "entropy_at_298_K_J_mol_K": -148.6, "parting": ["Mo–C 2.17 Å, order 0.63; summed over that group's 3 donor atoms, 1.82", "H–I 2.03 Å, order 0.52"], "forming": ["Mo–I 3.98 Å, order 0.11", "H–C 1.42 Å, order 0.35"], "other_bonds_between_the_two": ["Mo–H 2.23 Å, order 0.16"], "charge_on_the_first_reactants_atoms_e": 0.37, "structure_Å": "Mo 0.00 0.00 0.00; C -0.36 2.30 0.44; H -0.35 2.81 1.41; H -1.01 2.82 -0.28; C 0.97 1.95 -0.04; H 1.83 2.03 0.63; C 1.13 1.53 -1.37; H 2.13 1.27 -1.72; H 0.44 1.89 -2.14; C 0.19 -0.42 2.31; H -0.13 0.32 3.04; C 1.49 -0.56 1.74; H 2.37 0.02 2.00; C 1.43 -1.61 0.78; H 2.27 -1.99 0.20; C 0.09 -2.13 0.78; H -0.27 -2.97 0.18; C -0.67 -1.39 1.73; H -1.73 -1.51 1.96; C -1.82 0.03 -0.81; O -2.85 -0.01 -1.30; C 0.37 -0.70 -1.80; O 0.59 -1.14 -2.84; I -3.02 1.42 2.16; H -1.36 1.46 1.00"}], "lowest_complexes_found": [{"what": "the products' complex", "enthalpy_over_the_free_reactants_at_298_K_kJ_mol": {"ωB97M-V": -92.1, "PW6B95-D3(BJ)": -93.3, "PBE0-D3(BJ)": -91.1, "r²SCAN-D4": -84.3, "range": "9.0 kJ/mol, 10% of their mean size", "signs": "agree"}, "entropy_at_298_K_J_mol_K": -145.3, "parting": ["Mo–C 2.28 Å, order 0.67; summed over that group's 3 donor atoms, 1.25", "H–I 5.04 Å, order 0.00"], "forming": ["Mo–I 2.81 Å, order 0.91", "H–C 1.10 Å, order 0.96"], "charge_on_the_first_reactants_atoms_e": 0.23}]}], "doubts": ["Some of these results are doubtful; see the notes after them."], "notes_on_the_results": {"doubts": ["In DFT the singlet path stops at an intermediate, and the rest of the way wasn't followed, so a higher saddle may have been missed."]}, "run_times": ["search over shapes, conformers and spins, with the learned potential OrbMol-v2, 4 runs (2 to 23 atoms): 7 to 249 s each on 4 vCPUs (AMD EPYC, Intel Xeon).", "ωB97X-D3(BJ) relaxations and vibrations, and single points in four functionals, in PySCF, 2 runs (16 to 23 atoms): 2,942 to 8,914 s each on 8 vCPUs (Intel Xeon).", "ωB97X-D3(BJ) relaxations and vibrations, and single points in four functionals, in PySCF, 2 runs (2 to 9 atoms): 11 to 117 s each on 4 vCPUs (AMD EPYC).", "search for a reaction's path, with the learned potential OrbMol-v2, 2 runs (25 atoms): 1,715 to 1,792 s each on 16 vCPUs (AMD EPYC).", "ωB97X-D3(BJ) saddle search and vibrations, and single points in four functionals, in PySCF (25 atoms): 13,572 s on 16 vCPUs (Intel Xeon).", "ωB97X-D3(BJ) relaxation of a complex, its vibrations, and single points in four functionals, in PySCF (25 atoms): 5,657 s on 16 vCPUs (AMD EPYC)."]}